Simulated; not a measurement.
{"material": "F-43m BeS(110) on P-3m1 CaMg₂Bi₂(10-11)", "family": "junctions of semiconductors and insulators", "design": {"substrate": "CaMg2Bi2", "film": "BeS", "fit": 1}, "method": "One abrupt interface between two stoichiometric slabs in vacuum, at 0 K, with the film strained to the substrate. Indices are on the axes of each space group's standard setting. Each crystal was relaxed beforehand in r²SCAN+rVV10 in VASP. The learned potential PET-MAD ranked its faces and endings, and with D3 chose the arrangement, and but for magnetic metals and some other magnets set the film's thinning and inner displacements and each slab's far face, which DFT holds as they are. r²SCAN+rVV10 in our DFT code (PAW, 480 eV, dipole correction) relaxed up to 6 Å on each side of the interface, and the same atoms of each slab alone, for up to three pairs of endings. The values are those of the pair with the highest work of separation less the cost of its two cuts, which is the potential's less what the bare slabs gain in DFT. Band edges are those of the unstrained bulk crystals in HSE06, plus any spin–orbit shift, lined up by the atoms' potentials in each slab's middle, and followed to the interface along any field there. The spin–orbit shifts of CaMg₂Bi₂ are HSE06's own, on that build. They're how far the whole zone's edges move, against the mean potential, when the coupling is turned on.", "check_against_measurements": {"summary": "The valence offsets were compared with published measurements on 103 pairs, whatever face was measured, and the conduction offsets on 40, many of them derived from measured gaps. They were 0.91 and 0.93 eV off (root mean square). Half of the valence offsets were within 0.38 eV, but 19 missed by over 1 eV, and the worst by 3.9 eV. Sorted afterwards, those with a face that is said to be made neutral by a partly filled plane, or with a warning of a field, did no better than predicting no change, and those with a gap of over 6 eV were about 1.2 eV off. The work and the dipole are unchecked. About a fifth of the library was added after this comparison: most of its magnets, ordered alloys and semimetals, every crystal of over 24 atoms, and those with Pr, Nd or a noble gas.", "properties": {"valence offset": {"bar": "missed, with a mean error in a change of 0.92 eV, against a bar of 0.35 and 1.76 for predicting no change", "least_change_taken_as_resolved": "0.95 eV"}, "conduction offset": {"bar": "missed, with a mean error in a change of 0.70 eV, against a bar of 0.35 and 1.42 for predicting no change", "least_change_taken_as_resolved": "0.95 eV"}}}, "known_limit": "Our DFT code often warns that a k-mesh, which is shifted off Γ, lacks the crystal's symmetry. For 107 bulk crystals with that warning, the HSE06 gaps were within 0.1 eV of VASP's. Its effect on the slabs is untested.", "warnings": ["Nothing tests how far the two crystals would react in time, or whether this interface could be grown. Other faces, endings or oxygen contents can give very different values."], "caution": "Some of these results are doubtful; see the notes after them.", "substrate": {"formula": "CaMg2Bi2", "space_group": "P-3m1", "lattice_lengths_A": [4.734, 4.734, 7.651], "face": "(10-11)", "cells_in_the_ending": 1, "outer_planes_before_relaxing": "Mg, Bi at 0.7 Å, Ca at 1.1 Å, Bi at 1.4 Å", "on_the_relaxed_bare_face": "each element's outermost atom lies at a depth of 0.0 Å for Mg, 0.3 Å for Bi and 0.9 Å for Ca", "hse06_gap_eV": 0.5, "r2scan_rvv10_gap_without_spin_orbit_coupling_eV": 1.05, "spin_orbit_coupling_included": true, "bare_ionisation_energy_eV": 3.23, "bare_electron_affinity_eV": 2.73}, "film": {"formula": "BeS", "space_group": "F-43m", "lattice_lengths_A": [4.865, 4.865, 4.865], "face": "(110)", "cells_in_the_ending": 1, "outer_planes_before_relaxing": "BeS, BeS at 1.7 Å", "on_the_relaxed_bare_face": "each element's outermost atom lies at a depth of 0.0 Å for S and 0.5 Å for Be", "note": "The lattice lengths are the unstrained crystal's, and the bare levels the strained film's.", "hse06_gap_eV": 4.08, "r2scan_rvv10_gap_without_spin_orbit_coupling_eV": 3.53, "spin_orbit_coupling_included": false, "bare_ionisation_energy_eV": 7.14, "bare_electron_affinity_eV": 3.06}, "fit": "5 cells of BeS(110) on 2 of CaMg₂Bi₂(10-11), with [001] along [1-210], in 82.2 Å² and 180 atoms; the film is strained by +0.9% and −2.7% in the plane and +1.0% along its normal", "values": {"valence_offset_eV": -3.84, "conduction_offset_eV": -0.26, "work_of_separation_J_per_m2": 0.29, "shortest_distance_across_A": 2.57, "interface_dipole_eV": 0.07, "alignment": "staggered (type II), with the lower conduction edge in BeS and the higher valence edge in CaMg₂Bi₂"}, "standard_errors": {}, "definitions": {"valence_offset_eV": "The film's valence edge less the substrate's.", "conduction_offset_eV": "The film's conduction edge less the substrate's.", "work_of_separation_J_per_m2": "The energy to part the interface into two relaxed slabs, with the film still strained.", "shortest_distance_across_A": "The shortest distance between an atom of the substrate and one of the film.", "interface_dipole_eV": "How far joining raises the film's levels against the substrate's, from where a common vacuum level puts them."}, "search": ["the learned potential PET-MAD, with D3's dispersion, relaxed 32 placings, and has a work of separation of 0.45 J/m² for this one", "CaMg₂Bi₂ ends, before relaxing and in one cell of its face, in Mg, Bi at 0.7 Å, Ca at 1.1 Å, Bi at 1.4 Å", "BeS ends, before relaxing and in one cell of its face, in BeS, BeS at 1.7 Å"], "other_endings": [], "bonding": "shortest distance across 2.57 Å (S–Mg, the film's atom first); contacts within 1.17 times their covalent radii and 0.7 Å of both atoms' shortest: S–Mg 1.2 per nm² at 2.57 Å, Be–Bi 1.2 per nm² at 2.80 Å, S–Ca 1.2 per nm² at 3.26 Å", "structure": {"cell_A": [[4.734, 0.0, 0.0], [0.0, 17.36, 0.0], [0.0, 0.0, 57.6]], "symbols": "Mg Bi Ca Bi Mg Mg Bi Ca Bi Mg Mg Bi Ca Bi Mg Mg Bi Ca Bi Mg Mg Bi Ca Bi Mg Mg Bi Ca Bi Mg Mg Bi Ca Bi Mg Mg Bi Ca Bi Mg Mg Bi Ca Bi Mg Mg Bi Ca Bi Mg Mg Bi Ca Bi Mg Mg Bi Ca Bi Mg Mg Bi Ca Bi Mg Mg Bi Ca Bi Mg Be S Be S Be S Be S Be S Be S Be S Be S Be S Be S Be S Be S Be S Be S Be S Be S Be S Be S Be S Be S Be S Be S Be S Be S Be S Be S Be S Be S Be S Be S Be S Be S Be S Be S Be S Be S Be S Be S Be S Be S Be S Be S Be S Be S Be S Be S Be S Be S Be S Be S Be S Be S Be S Be S Be S", "substrate_atoms": 70, "positions_from_the_learned_potential_A": [[4.73, 2.02, 7.2], [2.36, 3.54, 7.5], [4.73, 5.81, 8.06], [2.36, 8.03, 8.14], [2.36, 0.82, 9.01], [2.37, 3.85, 10.43], [4.73, 5.39, 11.24], [2.37, 7.7, 11.48], [2.37, 1.27, 11.89], [0.0, 2.79, 12.63], [4.73, 5.82, 14.11], [2.37, 7.34, 14.84], [2.37, 0.93, 15.17], [4.73, 3.21, 15.51], [2.37, 4.73, 16.24], [2.37, 7.76, 17.72], [2.37, 0.6, 18.46], [0.0, 2.87, 18.79], [2.37, 5.14, 19.12], [0.0, 6.67, 19.86], [2.37, 1.01, 21.34], [0.0, 2.53, 22.07], [2.37, 4.81, 22.4], [4.73, 7.08, 22.73], [2.37, 8.6, 23.47], [4.73, 2.95, 24.95], [2.37, 4.47, 25.68], [4.71, 6.72, 26.11], [0.07, 0.35, 26.37], [2.45, 1.84, 27.13], [2.39, 4.95, 28.58], [4.69, 6.41, 29.39], [0.2, 17.33, 29.86], [2.66, 2.25, 30.04], [0.24, 3.84, 30.65], [2.36, 10.7, 7.2], [4.73, 12.22, 7.5], [2.36, 14.49, 8.06], [4.73, 16.71, 8.14], [4.73, 9.5, 9.01], [0.0, 12.53, 10.43], [2.37, 14.07, 11.24], [0.0, 16.38, 11.48], [4.73, 9.95, 11.89], [2.37, 11.47, 12.63], [2.37, 14.5, 14.11], [0.0, 16.02, 14.84], [0.0, 9.61, 15.17], [2.37, 11.89, 15.51], [0.0, 13.41, 16.24], [4.73, 16.44, 17.72], [0.0, 9.28, 18.46], [2.37, 11.55, 18.79], [4.73, 13.82, 19.12], [2.37, 15.35, 19.86], [4.73, 9.69, 21.34], [2.37, 11.21, 22.07], [-0.0, 13.49, 22.4], [2.37, 15.76, 22.73], [0.0, 17.28, 23.47], [2.37, 11.63, 24.95], [0.0, 13.15, 25.68], [2.39, 15.43, 26.05], [2.3, 9.02, 26.34], [4.65, 10.57, 27.1], [4.68, 13.67, 28.52], [2.4, 15.19, 29.28], [2.2, 8.7, 29.63], [4.46, 11.04, 29.92], [2.09, 12.61, 30.49], [2.21, 5.38, 49.91], [1.3, 7.11, 50.4], [0.18, 7.12, 48.63], [3.73, 5.38, 48.56], [2.55, 5.38, 46.82], [1.36, 7.12, 46.86], [0.18, 7.12, 45.11], [3.74, 5.38, 45.11], [2.55, 5.38, 43.38], [1.37, 7.12, 43.38], [0.18, 7.12, 41.64], [3.74, 5.38, 41.64], [2.55, 5.38, 39.9], [1.37, 7.12, 39.9], [0.18, 7.12, 38.17], [3.74, 5.38, 38.17], [2.54, 5.37, 36.48], [1.38, 7.11, 36.43], [0.23, 7.12, 34.69], [3.74, 5.4, 34.73], [2.25, 5.46, 33.37], [1.36, 7.18, 32.88], [2.21, 8.85, 49.91], [1.3, 10.59, 50.4], [0.18, 10.59, 48.63], [3.73, 8.85, 48.56], [2.55, 8.85, 46.82], [1.36, 10.59, 46.86], [0.18, 10.59, 45.11], [3.74, 8.85, 45.11], [2.55, 8.85, 43.38], [1.37, 10.59, 43.38], [0.18, 10.59, 41.64], [3.74, 8.85, 41.64], [2.55, 8.85, 39.9], [1.37, 10.59, 39.9], [0.18, 10.59, 38.17], [3.74, 8.85, 38.17], [2.56, 8.84, 36.5], [1.4, 10.59, 36.46], [0.23, 10.58, 34.74], [3.8, 8.85, 34.78], [2.29, 8.86, 33.48], [1.4, 10.58, 33.01], [2.21, 12.32, 49.91], [1.3, 14.06, 50.4], [0.18, 14.06, 48.63], [3.73, 12.32, 48.56], [2.55, 12.32, 46.82], [1.36, 14.06, 46.86], [0.18, 14.06, 45.11], [3.74, 12.32, 45.11], [2.55, 12.32, 43.38], [1.37, 14.06, 43.38], [0.18, 14.06, 41.64], [3.74, 12.32, 41.64], [2.55, 12.32, 39.9], [1.37, 14.06, 39.9], [0.18, 14.06, 38.17], [3.74, 12.32, 38.17], [2.55, 12.33, 36.51], [1.38, 14.07, 36.42], [0.2, 14.05, 34.69], [3.8, 12.32, 34.79], [2.28, 12.29, 33.52], [1.35, 13.97, 32.88], [2.21, 15.8, 49.91], [1.3, 0.17, 50.4], [0.18, 0.17, 48.63], [3.73, 15.8, 48.56], [2.55, 15.8, 46.82], [1.36, 0.17, 46.86], [0.18, 0.17, 45.11], [3.74, 15.8, 45.11], [2.55, 15.8, 43.38], [1.37, 0.17, 43.38], [0.18, 0.17, 41.64], [3.74, 15.8, 41.64], [2.55, 15.8, 39.9], [1.37, 0.17, 39.9], [0.18, 0.17, 38.17], [3.74, 15.8, 38.17], [2.55, 15.81, 36.46], [1.35, 0.18, 36.38], [0.16, 0.19, 34.62], [3.73, 15.79, 34.66], [2.24, 15.77, 33.27], [1.25, 0.13, 32.81], [2.21, 1.91, 49.91], [1.3, 3.64, 50.4], [0.18, 3.64, 48.63], [3.73, 1.91, 48.56], [2.55, 1.91, 46.82], [1.36, 3.64, 46.86], [0.18, 3.64, 45.11], [3.74, 1.91, 45.11], [2.55, 1.91, 43.38], [1.37, 3.64, 43.38], [0.18, 3.64, 41.64], [3.74, 1.91, 41.64], [2.55, 1.91, 39.9], [1.37, 3.64, 39.9], [0.18, 3.64, 38.17], [3.74, 1.91, 38.17], [2.55, 1.9, 36.42], [1.35, 3.63, 36.41], [0.13, 3.63, 34.72], [3.67, 1.9, 34.58], [2.33, 1.92, 32.92], [1.27, 3.72, 32.97]], "relaxed_positions_A": [[4.73, 2.02, 7.2], [2.36, 3.54, 7.5], [4.73, 5.81, 8.06], [2.36, 8.03, 8.14], [2.36, 0.82, 9.01], [2.37, 3.85, 10.43], [4.73, 5.39, 11.24], [2.37, 7.7, 11.48], [2.37, 1.27, 11.89], [0.0, 2.79, 12.63], [4.73, 5.82, 14.11], [2.37, 7.34, 14.84], [2.37, 0.93, 15.17], [4.73, 3.21, 15.51], [2.37, 4.73, 16.24], [2.37, 7.76, 17.72], [2.37, 0.6, 18.46], [0.0, 2.87, 18.79], [2.37, 5.14, 19.12], [0.0, 6.67, 19.86], [2.37, 1.01, 21.34], [0.0, 2.53, 22.07], [2.37, 4.81, 22.4], [4.73, 7.08, 22.73], [2.37, 8.6, 23.47], [4.73, 2.95, 24.95], [2.37, 4.47, 25.68], [4.71, 6.72, 26.07], [0.07, 0.35, 26.39], [2.45, 1.85, 27.11], [2.41, 4.99, 28.56], [4.72, 6.44, 29.42], [0.18, 17.34, 29.74], [2.64, 2.25, 30.07], [0.23, 3.85, 30.62], [2.36, 10.7, 7.2], [4.73, 12.22, 7.5], [2.36, 14.49, 8.06], [4.73, 16.71, 8.14], [4.73, 9.5, 9.01], [0.0, 12.53, 10.43], [2.37, 14.07, 11.24], [0.0, 16.38, 11.48], [4.73, 9.95, 11.89], [2.37, 11.47, 12.63], [2.37, 14.5, 14.11], [0.0, 16.02, 14.84], [0.0, 9.61, 15.17], [2.37, 11.89, 15.51], [0.0, 13.41, 16.24], [4.73, 16.44, 17.72], [0.0, 9.28, 18.46], [2.37, 11.55, 18.79], [4.73, 13.82, 19.12], [2.37, 15.35, 19.86], [4.73, 9.69, 21.34], [2.37, 11.21, 22.07], [0.0, 13.49, 22.4], [2.37, 15.76, 22.73], [0.0, 17.28, 23.47], [2.37, 11.63, 24.95], [0.0, 13.15, 25.68], [2.4, 15.43, 26.05], [2.3, 9.02, 26.32], [4.65, 10.57, 27.08], [4.7, 13.69, 28.51], [2.43, 15.19, 29.38], [2.26, 8.69, 29.48], [4.53, 10.98, 29.94], [2.17, 12.53, 30.36], [2.2, 5.37, 49.94], [1.28, 7.11, 50.43], [0.17, 7.11, 48.66], [3.72, 5.37, 48.59], [2.53, 5.37, 46.85], [1.35, 7.11, 46.89], [0.17, 7.11, 45.14], [3.72, 5.37, 45.14], [2.54, 5.37, 43.41], [1.35, 7.11, 43.41], [0.17, 7.11, 41.67], [3.72, 5.37, 41.67], [2.54, 5.37, 39.93], [1.35, 7.11, 39.93], [0.17, 7.11, 38.2], [3.72, 5.37, 38.2], [2.52, 5.36, 36.49], [1.36, 7.1, 36.48], [0.2, 7.11, 34.71], [3.72, 5.39, 34.75], [2.25, 5.45, 33.36], [1.33, 7.18, 32.93], [2.2, 8.84, 49.94], [1.28, 10.58, 50.43], [0.17, 10.58, 48.66], [3.72, 8.85, 48.59], [2.53, 8.85, 46.85], [1.35, 10.58, 46.89], [0.17, 10.58, 45.14], [3.72, 8.85, 45.14], [2.54, 8.85, 43.41], [1.35, 10.58, 43.41], [0.17, 10.58, 41.67], [3.72, 8.85, 41.67], [2.54, 8.85, 39.93], [1.35, 10.58, 39.93], [0.17, 10.58, 38.2], [3.72, 8.85, 38.2], [2.54, 8.84, 36.51], [1.37, 10.58, 36.51], [0.2, 10.58, 34.77], [3.78, 8.84, 34.81], [2.29, 8.85, 33.48], [1.36, 10.57, 33.05], [2.2, 12.32, 49.94], [1.28, 14.05, 50.43], [0.17, 14.05, 48.66], [3.72, 12.32, 48.59], [2.53, 12.32, 46.85], [1.35, 14.05, 46.89], [0.17, 14.05, 45.14], [3.72, 12.32, 45.14], [2.54, 12.32, 43.41], [1.35, 14.05, 43.41], [0.17, 14.05, 41.67], [3.72, 12.32, 41.67], [2.54, 12.32, 39.93], [1.35, 14.05, 39.93], [0.17, 14.05, 38.2], [3.72, 12.32, 38.2], [2.53, 12.33, 36.51], [1.35, 14.07, 36.46], [0.18, 14.06, 34.69], [3.77, 12.32, 34.82], [2.28, 12.29, 33.49], [1.31, 13.96, 32.91], [2.2, 15.79, 49.94], [1.28, 0.16, 50.43], [0.17, 0.16, 48.66], [3.72, 15.79, 48.59], [2.53, 15.79, 46.85], [1.35, 0.17, 46.89], [0.17, 0.17, 45.14], [3.72, 15.79, 45.14], [2.54, 15.79, 43.41], [1.35, 0.17, 43.41], [0.17, 0.17, 41.67], [3.72, 15.79, 41.67], [2.54, 15.79, 39.93], [1.35, 0.17, 39.93], [0.17, 0.17, 38.2], [3.72, 15.79, 38.2], [2.54, 15.81, 36.45], [1.32, 0.17, 36.41], [0.15, 0.18, 34.61], [3.7, 15.78, 34.67], [2.26, 15.75, 33.19], [1.24, 0.12, 32.82], [2.2, 1.9, 49.94], [1.28, 3.64, 50.43], [0.17, 3.64, 48.66], [3.72, 1.9, 48.59], [2.53, 1.9, 46.85], [1.35, 3.64, 46.89], [0.17, 3.64, 45.14], [3.72, 1.9, 45.14], [2.54, 1.9, 43.41], [1.35, 3.64, 43.41], [0.17, 3.64, 41.67], [3.72, 1.9, 41.67], [2.54, 1.9, 39.93], [1.35, 3.64, 39.93], [0.17, 3.64, 38.2], [3.72, 1.9, 38.2], [2.54, 1.89, 36.41], [1.33, 3.62, 36.45], [0.11, 3.61, 34.71], [3.65, 1.9, 34.59], [2.33, 1.91, 32.84], [1.25, 3.72, 32.98]], "largest_force_eV_per_A": 0.021}, "notes_on_the_results": {"warnings": ["The comparison with measurements had no search of the whole zone, and took every spin–orbit shift from r²SCAN, so it doesn't test how the edges of CaMg₂Bi₂ are found here."]}, "run_times": ["structure search with the learned potential PET-MAD and D3 (180 atoms): 295 s on 16 vCPUs (Intel Xeon).", "r²SCAN+rVV10 potentials and edges of a bulk crystal in our DFT code, 2 runs (2 to 5 atoms): 4 to 5 s each on 16 vCPUs (AMD EPYC).", "HSE06 band edges of a bulk crystal in our DFT code, 2 runs (2 to 5 atoms): 6 to 15 s each on 16 vCPUs (AMD EPYC).", "r²SCAN+rVV10 relaxation of a slab in our DFT code, 3 runs (70 to 180 atoms): 99 to 623 s each on 16 vCPUs (Intel Xeon).", "r²SCAN+rVV10 single point of a slab in our DFT code, 3 runs (70 to 180 atoms): 70 to 351 s each on 16 vCPUs (Intel Xeon).", "HSE06 band edges of CaMg₂Bi₂, at listed points and over the zone, in our DFT code (5 atoms): 13 s on 16 vCPUs (AMD EPYC).", "HSE06 band edges of CaMg₂Bi₂ over the zone, without and with spin–orbit coupling, each started from r²SCAN, in our DFT code (5 atoms): 109 s on 16 vCPUs (Intel Xeon).", "HSE06 band edges of BeS, at listed points and over the zone, in our DFT code (2 atoms): 8 s on 16 vCPUs (AMD EPYC)."]}